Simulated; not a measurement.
{"material": "Pnma PtSi(101) on R-3m Ba₂NF(0001)", "family": "metals on semiconductors and insulators", "design": {"substrate": "Ba2NF", "film": "PtSi", "fit": 1}, "method": "One abrupt interface between two stoichiometric slabs in vacuum, at 0 K, with the film strained to the substrate. Indices are on the axes of each space group's standard setting. Each crystal was relaxed beforehand in r²SCAN+rVV10 in VASP. The learned potential PET-MAD ranked its faces and endings, and with D3 chose the arrangement, and but for magnetic metals and some other magnets set the film's thinning and inner displacements and each slab's far face, which DFT holds as they are. r²SCAN+rVV10 in our DFT code (PAW, 480 eV, dipole correction) relaxed up to 6 Å on each side of the interface, and the same atoms of each slab alone, for up to three pairs of endings. The values are those of the pair with the highest work of separation less the cost of its two cuts, which is the potential's less what the bare slabs gain in DFT. Band edges are those of the unstrained bulk crystals in HSE06, plus any spin–orbit shift from r²SCAN in VASP, lined up by the atoms' potentials in each slab's middle, and followed to the interface along any field there.", "check_against_measurements": {"summary": "The barriers were compared with published measurements on 249 pairs, whatever face was measured and with a pair's two barriers related by its measured gap, and were 0.45 eV off for electrons and 0.53 for holes (root mean square), with the largest misses on wide gaps. Their differences between two substrates under one metal beat predicting none, though for electrons only narrowly without the gaps of over 5 eV, but those between two metals on one substrate didn't: they were 0.44 eV off against 0.38, though 70% of those measured at 0.2 eV or more had the right sign. The works were compared with those of 62 pairs, mostly from liquid drops on ceramics or glass and then raised by 28% (the median by which the solid metals' calculated surface energies exceed their liquids' measured surface tensions), and were 0.76 J/m² too high on average, most of all on nitrides, SiC and diamond, and their differences were worse than predicting none (1.04 against 0.54 J/m²). The dipole is unchecked. Where two metals' barriers were calculated to differ by 0.65 eV or more, the measured difference was typically a third of that, so a ranking of metals is the calculation's, and may not hold in real contacts. The 25 electron barriers that were calculated at 0.6 eV or less, with 1.5 eV or more for holes, were 0.5 eV too low on average. About a fifth of the library was added after this comparison: most of its magnets, ordered alloys and semimetals, every crystal of over 24 atoms, and those with Pr, Nd or a noble gas. Eleven electron barriers with those metals, seven of them Cr's, were then 0.77 eV off, or 0.43 without Cr on BN, which was 2.2 eV too low. Three more were stopped unfinished.", "properties": {"electron barrier": {"bar": "missed, with an error in a change of substrate of 0.63 eV, against a bar of 0.40 and 1.31 for predicting no change", "least_change_taken_as_resolved": "0.65 eV"}, "hole barrier": {"bar": "missed, with an error in a change of substrate of 0.80 eV, against a bar of 0.40 and 1.71 for predicting no change", "least_change_taken_as_resolved": "0.8 eV"}}, "failed": {"a barrier's change between two metals on one substrate": "an error of 0.44 eV, against a bar of 0.40 and 0.38 for predicting no change", "work of separation": "an error in a change of 1.04 J/m², against a bar of 0.45 and 0.54 for predicting no change"}}, "known_limit": "Against measurements of liquid metals on crystals with a gap, this method's works of separation did worse than predicting no change. They are those of ideal, clean faces, and can be many times the measured ones, above all on diamond, SiC and nitrides. Our DFT code often warns that a k-mesh, which is shifted off Γ, lacks the crystal's symmetry. For 107 bulk crystals with that warning, the HSE06 gaps were within 0.1 eV of VASP's. Its effect on the slabs is untested.", "warnings": ["Nothing tests how far the two crystals would react in time, or whether this interface could be grown. Other faces, endings or oxygen contents can give very different values."], "caution": "Some of these results are doubtful; see the notes after them.", "substrate": {"formula": "Ba2NF", "space_group": "R-3m", "lattice_lengths_A": [3.977, 3.977, 19.709], "face": "(0001)", "cells_in_the_ending": 2, "outer_planes_before_relaxing": "F, Ba₂ at 1.8 Å", "on_the_relaxed_bare_face": "each element's outermost atom lies at a depth of 0.0 Å for F, 1.3 Å for Ba and 2.7 Å for N", "hse06_gap_eV": 1.84, "r2scan_rvv10_gap_without_spin_orbit_coupling_eV": 1.1, "spin_orbit_coupling_included": true, "bare_ionisation_energy_eV": 3.39, "bare_electron_affinity_eV": 1.55}, "film": {"formula": "PtSi", "space_group": "Pnma", "lattice_lengths_A": [5.611, 3.606, 5.932], "face": "(101)", "cells_in_the_ending": 1, "outer_planes_before_relaxing": "Pt₂Si, Si at 0.9 Å, Si at 1.7 Å, Pt₂Si at 2.5 Å", "on_the_relaxed_bare_face": "each element's outermost atom lies at a depth of 0.0 Å for Si and 0.6 Å for Pt", "note": "The lattice lengths are the unstrained crystal's, and the bare levels the strained film's.", "bare_work_function_eV": 5.06}, "fit": "2 cells of PtSi(101) on 4 of Ba₂NF(0001), with [010] along [1-100], in 54.8 Å² and 112 atoms; the film is strained by −2.6% and −4.5% in the plane and +3.8% along its normal", "values": {"electron_barrier_eV": 1.36, "hole_barrier_eV": 0.48, "work_of_separation_J_per_m2": 0.96, "shortest_distance_across_A": 1.74, "interface_dipole_eV": 2.15}, "standard_errors": {"electron_barrier_eV": 0.2, "hole_barrier_eV": 0.2, "interface_dipole_eV": 0.2}, "definitions": {"electron_barrier_eV": "The substrate's conduction edge less the Fermi level.", "hole_barrier_eV": "The Fermi level less the substrate's valence edge.", "work_of_separation_J_per_m2": "The energy to part the interface into two relaxed slabs, with the film still strained.", "shortest_distance_across_A": "The shortest distance between an atom of the substrate and one of the film.", "interface_dipole_eV": "How far joining raises the film's levels against the substrate's, from where a common vacuum level puts them.", "standard_errors": "Rough allowances for tied endings, a field in a slab, charge in r²SCAN's bands or a semimetal's gap on the k-mesh. They aren't statistical, and leave out the method's own error."}, "search": ["the learned potential PET-MAD, with D3's dispersion, relaxed 32 placings, and has a work of separation of 0.96 J/m² for this one", "Ba₂NF(0001) is made neutral by a partly filled outer plane, and ends, before relaxing and in 2 cells of its face, in F, Ba₂ at 1.8 Å", "PtSi ends, before relaxing and in one cell of its face, in Pt₂Si, Si at 0.9 Å, Si at 1.7 Å, Pt₂Si at 2.5 Å"], "other_endings": [], "bonding": "shortest distance across 1.74 Å (Si–F, the film's atom first); contacts within 1.17 times their covalent radii and 0.7 Å of both atoms' shortest: Si–F 1.8 per nm² at 1.74 Å, Pt–Ba 9.1 per nm² at 3.61–4.06 Å, Si–Ba 1.8 per nm² at 3.74 Å", "structure": {"cell_A": [[-5.965, -3.444, 0.0], [3.977, -6.888, 0.0], [0.0, 0.0, 51.84]], "symbols": "F Ba Ba N N Ba Ba F F Ba Ba N N Ba Ba F F Ba Ba N N Ba Ba F F Ba Ba N N Ba Ba F F Ba Ba N N Ba Ba F F Ba Ba N N Ba Ba F F Ba Ba N N Ba Ba F F Ba Ba N N Ba Ba F Pt Pt Si Si Si Si Pt Pt Pt Pt Si Si Si Si Pt Pt Pt Pt Si Si Si Si Pt Pt Pt Pt Si Si Si Si Pt Pt Pt Pt Si Si Si Si Pt Pt Pt Pt Si Si Si Si Pt Pt", "substrate_atoms": 64, "positions_from_the_learned_potential_A": [[1.97, -8.04, 6.61], [-3.94, -2.28, 7.97], [-0.06, -2.33, 7.87], [-2.0, -3.45, 9.36], [3.97, -6.88, 9.59], [-4.0, -4.6, 10.97], [2.02, -8.02, 10.93], [0.0, -2.3, 12.83], [-3.98, -2.3, 12.83], [-1.99, -3.44, 14.62], [-0.0, -0.0, 14.62], [-1.99, -1.15, 16.12], [-3.98, -4.59, 16.12], [-3.98, -2.3, 17.62], [0.0, -2.3, 17.62], [0.0, -0.0, 19.4], [-1.99, -3.44, 19.4], [-1.99, -1.15, 21.19], [-3.98, -4.59, 21.19], [-0.0, -2.3, 22.69], [-3.98, -2.3, 22.69], [-1.99, -3.44, 24.19], [-5.97, -3.44, 24.19], [-3.98, -4.59, 25.97], [-1.99, -1.15, 25.97], [0.0, -2.33, 27.96], [-0.04, -9.2, 27.86], [-3.93, -6.89, 29.51], [-2.03, -3.46, 29.16], [-0.04, -4.7, 30.94], [-3.84, -4.58, 30.88], [0.03, -2.26, 31.96], [-0.02, -4.6, 6.61], [-1.95, -5.72, 7.97], [1.93, -5.78, 7.87], [-0.01, -6.89, 9.36], [1.98, -3.44, 9.59], [-2.01, -8.05, 10.97], [0.03, -4.57, 10.93], [1.99, -5.74, 12.83], [-1.99, -5.74, 12.83], [-0.0, -6.89, 14.62], [1.99, -3.44, 14.62], [-0.0, -4.59, 16.12], [-1.99, -8.04, 16.12], [-1.99, -5.74, 17.62], [1.99, -5.74, 17.62], [1.99, -3.44, 19.4], [-0.0, -6.89, 19.4], [-0.0, -4.59, 21.19], [-1.99, -8.04, 21.19], [1.99, -5.74, 22.69], [-1.99, -5.74, 22.69], [0.0, -6.89, 24.19], [-3.98, -6.89, 24.19], [-1.99, -8.04, 25.97], [-0.0, -4.59, 25.97], [2.01, -5.75, 27.95], [-1.98, -5.79, 27.86], [-5.94, -3.46, 29.45], [0.01, -6.86, 29.23], [1.9, -8.04, 30.86], [-2.05, -8.08, 31.1], [1.92, -5.82, 31.98], [1.0, -3.22, 45.13], [-1.48, -9.26, 45.06], [-4.28, -4.4, 45.23], [-2.62, -7.27, 44.44], [2.88, -6.46, 43.51], [0.56, -2.46, 42.96], [1.74, -4.5, 42.57], [-4.7, -3.68, 42.57], [2.92, -6.54, 41.01], [-3.55, -5.67, 40.95], [-2.37, -7.7, 40.76], [-4.69, -3.68, 40.13], [0.78, -2.85, 39.28], [2.43, -5.69, 38.6], [-0.37, -0.82, 38.44], [-2.82, -6.88, 38.41], [0.79, -2.87, 36.93], [-1.61, -8.84, 36.79], [-4.51, -4.08, 36.49], [-2.81, -6.86, 35.89], [2.62, -5.97, 35.08], [0.27, -2.14, 33.69], [1.5, -3.99, 34.37], [-5.17, -3.37, 34.32], [-1.98, -4.94, 45.13], [1.51, -7.54, 45.06], [-1.29, -2.68, 45.23], [0.36, -5.55, 44.44], [-0.11, -8.18, 43.51], [-2.42, -4.18, 42.96], [-1.24, -6.22, 42.57], [-1.72, -1.96, 42.57], [-0.06, -8.26, 41.01], [-0.57, -3.94, 40.95], [0.61, -5.98, 40.76], [-1.7, -1.96, 40.13], [-2.2, -4.57, 39.28], [-0.53, -7.44, 38.66], [-3.33, -2.58, 38.44], [0.11, -5.17, 38.41], [-2.2, -4.56, 36.82], [1.2, -7.15, 36.8], [-1.48, -2.3, 36.57], [0.1, -5.16, 35.84], [-0.32, -7.88, 34.74], [-2.73, -3.66, 34.3], [-1.53, -5.78, 34.24], [-1.82, -1.4, 34.43]], "relaxed_positions_A": [[1.97, -8.04, 6.61], [-3.94, -2.28, 7.97], [-0.06, -2.33, 7.87], [-2.0, -3.45, 9.36], [3.97, -6.88, 9.59], [-4.0, -4.6, 10.97], [2.02, -8.02, 10.93], [0.0, -2.3, 12.83], [-3.98, -2.3, 12.83], [-1.99, -3.44, 14.62], [0.0, 0.0, 14.62], [-1.99, -1.15, 16.12], [-3.98, -4.59, 16.12], [-3.98, -2.3, 17.62], [0.0, -2.3, 17.62], [0.0, 0.0, 19.4], [-1.99, -3.44, 19.4], [-1.99, -1.15, 21.19], [-3.98, -4.59, 21.19], [0.0, -2.3, 22.69], [-3.98, -2.3, 22.69], [-1.99, -3.44, 24.19], [-5.97, -3.44, 24.19], [-3.98, -4.59, 25.97], [-1.99, -1.15, 25.97], [0.02, -2.31, 27.86], [-0.02, -9.18, 27.77], [-3.92, -6.87, 29.42], [-2.0, -3.45, 29.1], [-0.03, -4.69, 30.86], [-3.85, -4.56, 30.76], [0.05, -2.24, 31.91], [-0.02, -4.6, 6.61], [-1.95, -5.72, 7.97], [1.93, -5.78, 7.87], [-0.01, -6.89, 9.36], [1.98, -3.44, 9.59], [-2.01, -8.05, 10.97], [0.03, -4.57, 10.93], [1.99, -5.74, 12.83], [-1.99, -5.74, 12.83], [0.0, -6.89, 14.62], [1.99, -3.44, 14.62], [0.0, -4.59, 16.12], [-1.99, -8.04, 16.12], [-1.99, -5.74, 17.62], [1.99, -5.74, 17.62], [1.99, -3.44, 19.4], [0.0, -6.89, 19.4], [0.0, -4.59, 21.19], [-1.99, -8.04, 21.19], [1.99, -5.74, 22.69], [-1.99, -5.74, 22.69], [0.0, -6.89, 24.19], [-3.98, -6.89, 24.19], [-1.99, -8.04, 25.97], [0.0, -4.59, 25.97], [2.02, -5.73, 27.87], [-1.96, -5.77, 27.78], [-5.95, -3.45, 29.37], [0.04, -6.87, 29.17], [1.91, -8.03, 30.8], [-2.04, -8.07, 31.0], [1.93, -5.8, 31.93], [1.0, -3.26, 45.1], [-1.48, -9.3, 45.03], [-4.28, -4.44, 45.2], [-2.62, -7.31, 44.41], [2.87, -6.5, 43.48], [0.56, -2.5, 42.93], [1.74, -4.53, 42.54], [-4.7, -3.72, 42.54], [2.92, -6.58, 40.98], [-3.55, -5.7, 40.92], [-2.37, -7.74, 40.73], [-4.69, -3.72, 40.1], [0.78, -2.88, 39.26], [2.42, -5.71, 38.57], [-0.39, -0.84, 38.42], [-2.86, -6.88, 38.39], [0.76, -2.86, 36.88], [-1.63, -8.86, 36.77], [-4.52, -4.07, 36.49], [-2.83, -6.88, 35.89], [2.61, -5.99, 35.09], [0.26, -2.14, 33.64], [1.47, -4.02, 34.35], [-5.14, -3.38, 34.29], [-1.98, -4.98, 45.1], [1.5, -7.57, 45.03], [-1.3, -2.72, 45.2], [0.36, -5.59, 44.41], [-0.11, -8.22, 43.48], [-2.42, -4.22, 42.93], [-1.24, -6.25, 42.54], [-1.72, -1.99, 42.54], [-0.07, -8.3, 40.98], [-0.57, -3.98, 40.92], [0.61, -6.02, 40.73], [-1.71, -2.0, 40.1], [-2.2, -4.61, 39.26], [-0.56, -7.45, 38.64], [-3.34, -2.6, 38.43], [0.1, -5.17, 38.39], [-2.22, -4.57, 36.8], [1.19, -7.17, 36.77], [-1.51, -2.31, 36.55], [0.07, -5.17, 35.85], [-0.37, -7.82, 34.83], [-2.73, -3.7, 34.22], [-1.55, -5.79, 34.21], [-1.85, -1.44, 34.39]], "largest_force_eV_per_A": 0.058}, "notes_on_the_results": {"warnings": ["Ba₂NF's bare levels, and so the dipole, are those of its partly filled plane, and may be far from a real surface's. So may the line-up, where the crystals hardly bond.", "The Fermi level has reached r²SCAN's own valence band, whose carriers hold it back, so the barriers are less sure. The edges are read just behind the relaxed atoms."]}, "run_times": ["structure search with the learned potential PET-MAD and D3 (112 atoms): 224 s on 16 vCPUs (AMD EPYC).", "r²SCAN+rVV10 potentials and edges of a bulk crystal in our DFT code (4 atoms): 5 s on 16 vCPUs (AMD EPYC).", "HSE06 band edges of a bulk crystal in our DFT code (4 atoms): 5 s on 16 vCPUs (AMD EPYC).", "r²SCAN+rVV10 relaxation of a slab in our DFT code, 3 runs (48 to 112 atoms): 53 to 362 s each on 16 vCPUs (Intel Xeon).", "r²SCAN+rVV10 single point of a slab in our DFT code, 3 runs (48 to 112 atoms): 63 to 730 s each on 16 vCPUs (Intel Xeon)."]}